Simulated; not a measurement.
{"series": "Pairs of a vacancy of Zr with a defect on a site of Zr in monoclinic ZrO2, at the charge -4", "what_changes": "the partner", "about": "These values are gathered from the members' own records, and the series may have further members that aren't given here. A pair of members is compared in the methods that have both. The methods disagree on it if two put it in opposite orders, each by more than any stated margin, and it's otherwise too close to tell if one is within that margin. Signs are counted likewise. A percentage is null where the mean size is within the margin. Agreement between methods doesn't show that they're right.", "quantities": [{"quantity": "the relaxation volume with the Fermi level tied to the valence band's edge, in Å³", "methods_and_checks": ["Plane-wave PAW DFT, from supercells' stresses, with each method on its own lattice. Against measurements, and as a share of their mean size, HSE06 missed the volumes of 12 dopants in Si, Ge, GaAs and diamond by 20% on average, the pressure shifts of 16 levels in Si, Ge, GaAs and InP by 19%, and the traceless dipoles of 6 defects in Si and diamond by 26%, with every clear sign right. Most of those levels' shifts are largely the band's own. No other host was checked, and so no oxide or nitride."], "members": [{"member": "Nb on a site of Zr", "HSE06": 6.6, "DD-r²SCAN": 9.9, "r²SCAN": 9.3}, {"member": "Ti on a site of Zr", "HSE06": 5.4, "DD-r²SCAN": 9.5, "r²SCAN": 8.5}], "agreement": {"margin": 0.7, "all methods": {"on_each_member's_sign": {"agree": 2, "disagree": 0}, "on_each_pair's_order": {"agree": 0, "disagree": 0, "too_close_to_tell": 1}}, "DD-r²SCAN against HSE06": {"on_each_member's_sign": {"agree": 2, "disagree": 0}, "on_each_pair's_order": {"agree": 0, "disagree": 0, "too_close_to_tell": 1}, "mean_difference": 3.7, "mean_absolute_difference_as_percent_of_the_mean_size": 61.7, "mean_absolute_difference_in_changes_between_members_as_percent_of_their_mean_size": 66.7}, "r²SCAN against HSE06": {"on_each_member's_sign": {"agree": 2, "disagree": 0}, "on_each_pair's_order": {"agree": 1, "disagree": 0}, "mean_difference": 2.9, "mean_absolute_difference_as_percent_of_the_mean_size": 48.3, "mean_absolute_difference_in_changes_between_members_as_percent_of_their_mean_size": 33.3}}}]}